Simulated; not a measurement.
{"series": "On β-ZrF₄(-111), one Zr atom takes one py after another", "what_changes": "their number", "about": "These values are gathered from the members' own records, and the series may have further members that aren't given here. A pair of members is compared in the methods that have both. The methods disagree on it if two put it in opposite orders, each by more than any stated margin, and it's otherwise too close to tell if one is within that margin. Signs are counted likewise. A percentage is null where the mean size is within the margin. Agreement between methods doesn't show that they're right.", "quantities": [{"quantity": "the energy to take up the last ligand, in eV", "methods_and_checks": ["A model of a step in thermal atomic layer etching. Materials and reagents are varied systematically, so this pair needn't be a known or workable etch. Each value is the energy of its equation's right side less the left, so a large positive one is a very unfavourable step. What isn't in square brackets is a gas. Each gas is the one written molecule, though some would condense or form dimers, as those of Al and Ga do strongly. Plane-wave PAW DFT, with no zero-point terms. Learned potentials proposed the structures, r²SCAN+rVV10 converged them, and any other method is a single point on those. RPBE has no dispersion term, so can put a state that dispersion binds, as it does a large adsorbed molecule, far too high. This sort of step hasn't been checked against measurements on surfaces. With two or more ligands on the atom, one search alone can miss a far lower form. "], "members": [{"member": "1", "note": "[surface] + pyridine → [Zr with 1 py]. py is pyridine. By a learned potential, the surface with 1 py on its Zr atom is metastable by about 0.2 eV.", "r²SCAN+rVV10": -1.3, "HSE06-D3(BJ)": -1.23, "rev-vdW-DF2": -1.12, "RPBE": -0.34, "ωB97M-V": -1.26}, {"member": "2", "note": "[Zr with 1 py] + pyridine → [Zr with 2 py]. With 2 py, 1 of the surface's own F has gone to a new site, and that state's energy includes this, on which the methods can differ much. py is pyridine. By a learned potential, the surface with 2 py on its Zr atom is metastable by about 0.3 eV.", "r²SCAN+rVV10": -1.11, "HSE06-D3(BJ)": -1.03, "rev-vdW-DF2": -0.9, "RPBE": 0.27, "ωB97M-V": -1.16}], "agreement": {"margin": 0.03, "all methods but RPBE": {"on_each_member's_sign": {"agree": 2, "disagree": 0}, "on_each_pair's_order": {"agree": 1, "disagree": 0}}, "all methods": {"on_each_member's_sign": {"agree": 1, "disagree": 1}, "on_each_pair's_order": {"agree": 1, "disagree": 0}}, "HSE06-D3(BJ) against r²SCAN+rVV10": {"on_each_member's_sign": {"agree": 2, "disagree": 0}, "on_each_pair's_order": {"agree": 1, "disagree": 0}, "mean_difference": 0.075, "mean_absolute_difference_as_percent_of_the_mean_size": 6.2, "mean_absolute_difference_in_changes_between_members_as_percent_of_their_mean_size": 5.3}, "rev-vdW-DF2 against r²SCAN+rVV10": {"on_each_member's_sign": {"agree": 2, "disagree": 0}, "on_each_pair's_order": {"agree": 1, "disagree": 0}, "mean_difference": 0.195, "mean_absolute_difference_as_percent_of_the_mean_size": 16.2, "mean_absolute_difference_in_changes_between_members_as_percent_of_their_mean_size": 15.8}, "ωB97M-V against r²SCAN+rVV10": {"on_each_member's_sign": {"agree": 2, "disagree": 0}, "on_each_pair's_order": {"agree": 1, "disagree": 0}, "mean_difference": -0.005, "mean_absolute_difference_as_percent_of_the_mean_size": 3.7, "mean_absolute_difference_in_changes_between_members_as_percent_of_their_mean_size": 47.4}, "RPBE against r²SCAN+rVV10": {"on_each_member's_sign": {"agree": 1, "disagree": 1}, "on_each_pair's_order": {"agree": 1, "disagree": 0}, "mean_difference": 1.17, "mean_absolute_difference_as_percent_of_the_mean_size": 97.1, "mean_absolute_difference_in_changes_between_members_as_percent_of_their_mean_size": 221.1}}}, {"quantity": "the energy for the atom to leave with its ligands, in eV", "methods_and_checks": ["A model of a step in thermal atomic layer etching. Materials and reagents are varied systematically, so this pair needn't be a known or workable etch. Each value is the energy of its equation's right side less the left, so a large positive one is a very unfavourable step. What isn't in square brackets is a gas. Each gas is the one written molecule, though some would condense or form dimers, as those of Al and Ga do strongly. Plane-wave PAW DFT, with no zero-point terms. Learned potentials proposed the structures, r²SCAN+rVV10 converged them, and any other method is a single point on those. RPBE has no dispersion term, so can put a state that dispersion binds, as it does a large adsorbed molecule, far too high. This sort of step hasn't been checked against measurements on surfaces. With two or more ligands on the atom, one search alone can miss a far lower form. "], "members": [{"member": "1", "note": "[Zr with 1 py] → [vacancy] + ZrF₄(py). By a learned potential, the surface with 1 py on its Zr atom is metastable by about 0.2 eV.", "r²SCAN+rVV10": 2.91, "HSE06-D3(BJ)": 2.58, "rev-vdW-DF2": 2.14, "RPBE": 0.22, "ωB97M-V": 2.88}, {"member": "2", "note": "[Zr with 2 py] → [vacancy] + ZrF₄(py)₂. With 2 py, 1 of the surface's own F has gone to a new site, and that state's energy includes this, on which the methods can differ much. By a learned potential, the surface with 2 py on its Zr atom is metastable by about 0.3 eV.", "r²SCAN+rVV10": 3.0, "HSE06-D3(BJ)": 2.65, "rev-vdW-DF2": 2.13, "RPBE": -0.48, "ωB97M-V": 3.0}], "agreement": {"margin": 0.03, "all methods but RPBE": {"on_each_member's_sign": {"agree": 2, "disagree": 0}, "on_each_pair's_order": {"agree": 0, "disagree": 0, "too_close_to_tell": 1}}, "all methods": {"on_each_member's_sign": {"agree": 1, "disagree": 1}, "on_each_pair's_order": {"agree": 0, "disagree": 1}}, "HSE06-D3(BJ) against r²SCAN+rVV10": {"on_each_member's_sign": {"agree": 2, "disagree": 0}, "on_each_pair's_order": {"agree": 1, "disagree": 0}, "mean_difference": -0.34, "mean_absolute_difference_as_percent_of_the_mean_size": 11.5, "mean_absolute_difference_in_changes_between_members_as_percent_of_their_mean_size": 22.2}, "rev-vdW-DF2 against r²SCAN+rVV10": {"on_each_member's_sign": {"agree": 2, "disagree": 0}, "on_each_pair's_order": {"agree": 0, "disagree": 0, "too_close_to_tell": 1}, "mean_difference": -0.82, "mean_absolute_difference_as_percent_of_the_mean_size": 27.7, "mean_absolute_difference_in_changes_between_members_as_percent_of_their_mean_size": 111.1}, "ωB97M-V against r²SCAN+rVV10": {"on_each_member's_sign": {"agree": 2, "disagree": 0}, "on_each_pair's_order": {"agree": 1, "disagree": 0}, "mean_difference": -0.015, "mean_absolute_difference_as_percent_of_the_mean_size": 0.5, "mean_absolute_difference_in_changes_between_members_as_percent_of_their_mean_size": 33.3}, "RPBE against r²SCAN+rVV10": {"on_each_member's_sign": {"agree": 1, "disagree": 1}, "on_each_pair's_order": {"agree": 0, "disagree": 1}, "mean_difference": -3.08, "mean_absolute_difference_as_percent_of_the_mean_size": 104.4, "mean_absolute_difference_in_changes_between_members_as_percent_of_their_mean_size": 877.8}}}, {"quantity": "the energy of the whole removal from this site, in eV", "methods_and_checks": ["A model of a step in thermal atomic layer etching. Materials and reagents are varied systematically, so this pair needn't be a known or workable etch. Each value is the energy of its equation's right side less the left, so a large positive one is a very unfavourable step. What isn't in square brackets is a gas. Each gas is the one written molecule, though some would condense or form dimers, as those of Al and Ga do strongly. Plane-wave PAW DFT, with no zero-point terms. Learned potentials proposed the structures, r²SCAN+rVV10 converged them, and any other method is a single point on those. RPBE has no dispersion term, so can put a state that dispersion binds, as it does a large adsorbed molecule, far too high. This sort of step hasn't been checked against measurements on surfaces. With two or more ligands on the atom, one search alone can miss a far lower form. "], "members": [{"member": "1", "note": "[surface] + pyridine → [vacancy] + ZrF₄(py).", "r²SCAN+rVV10": 1.61, "HSE06-D3(BJ)": 1.35, "rev-vdW-DF2": 1.02, "RPBE": -0.12, "ωB97M-V": 1.62}, {"member": "2", "note": "[surface] + 2 pyridine → [vacancy] + ZrF₄(py)₂.", "r²SCAN+rVV10": 0.59, "HSE06-D3(BJ)": 0.4, "rev-vdW-DF2": 0.12, "RPBE": -0.56, "ωB97M-V": 0.58}], "agreement": {"margin": 0.03, "all methods but RPBE": {"on_each_member's_sign": {"agree": 2, "disagree": 0}, "on_each_pair's_order": {"agree": 1, "disagree": 0}}, "all methods": {"on_each_member's_sign": {"agree": 0, "disagree": 2}, "on_each_pair's_order": {"agree": 1, "disagree": 0}}, "HSE06-D3(BJ) against r²SCAN+rVV10": {"on_each_member's_sign": {"agree": 2, "disagree": 0}, "on_each_pair's_order": {"agree": 1, "disagree": 0}, "mean_difference": -0.225, "mean_absolute_difference_as_percent_of_the_mean_size": 20.5, "mean_absolute_difference_in_changes_between_members_as_percent_of_their_mean_size": 6.9}, "rev-vdW-DF2 against r²SCAN+rVV10": {"on_each_member's_sign": {"agree": 2, "disagree": 0}, "on_each_pair's_order": {"agree": 1, "disagree": 0}, "mean_difference": -0.53, "mean_absolute_difference_as_percent_of_the_mean_size": 48.2, "mean_absolute_difference_in_changes_between_members_as_percent_of_their_mean_size": 11.8}, "ωB97M-V against r²SCAN+rVV10": {"on_each_member's_sign": {"agree": 2, "disagree": 0}, "on_each_pair's_order": {"agree": 1, "disagree": 0}, "mean_difference": 0.0, "mean_absolute_difference_as_percent_of_the_mean_size": 0.9, "mean_absolute_difference_in_changes_between_members_as_percent_of_their_mean_size": 2.0}, "RPBE against r²SCAN+rVV10": {"on_each_member's_sign": {"agree": 0, "disagree": 2}, "on_each_pair's_order": {"agree": 1, "disagree": 0}, "mean_difference": -1.44, "mean_absolute_difference_as_percent_of_the_mean_size": 130.9, "mean_absolute_difference_in_changes_between_members_as_percent_of_their_mean_size": 56.9}}}, {"quantity": "the energy of the whole removal from the bulk crystal, in eV", "methods_and_checks": ["A model of a step in thermal atomic layer etching. Materials and reagents are varied systematically, so this pair needn't be a known or workable etch. Each value is the energy of its equation's right side less the left, so a large positive one is a very unfavourable step. What isn't in square brackets is a gas. Each gas is the one written molecule, though some would condense or form dimers, as those of Al and Ga do strongly. Plane-wave PAW DFT, with no zero-point terms. Learned potentials proposed the structures, r²SCAN+rVV10 converged them, and any other method is a single point on those. RPBE has no dispersion term, so can put a state that dispersion binds, as it does a large adsorbed molecule, far too high. This sort of step hasn't been checked against measurements on surfaces. With two or more ligands on the atom, one search alone can miss a far lower form. "], "members": [{"member": "1", "note": "[Zr's share of the crystal] + pyridine → ZrF₄(py).", "r²SCAN+rVV10": 1.46, "HSE06-D3(BJ)": 1.22, "rev-vdW-DF2": 0.89, "RPBE": -0.27, "ωB97M-V": 1.5}, {"member": "2", "note": "[Zr's share of the crystal] + 2 pyridine → ZrF₄(py)₂.", "r²SCAN+rVV10": 0.44, "HSE06-D3(BJ)": 0.27, "rev-vdW-DF2": -0.02, "RPBE": -0.7, "ωB97M-V": 0.46}], "agreement": {"margin": 0.03, "all methods but RPBE": {"on_each_member's_sign": {"agree": 1, "disagree": 0, "too_close_to_tell": 1}, "on_each_pair's_order": {"agree": 1, "disagree": 0}}, "all methods": {"on_each_member's_sign": {"agree": 0, "disagree": 2}, "on_each_pair's_order": {"agree": 1, "disagree": 0}}, "HSE06-D3(BJ) against r²SCAN+rVV10": {"on_each_member's_sign": {"agree": 2, "disagree": 0}, "on_each_pair's_order": {"agree": 1, "disagree": 0}, "mean_difference": -0.205, "mean_absolute_difference_as_percent_of_the_mean_size": 21.6, "mean_absolute_difference_in_changes_between_members_as_percent_of_their_mean_size": 6.9}, "rev-vdW-DF2 against r²SCAN+rVV10": {"on_each_member's_sign": {"agree": 1, "disagree": 0, "too_close_to_tell": 1}, "on_each_pair's_order": {"agree": 1, "disagree": 0}, "mean_difference": -0.515, "mean_absolute_difference_as_percent_of_the_mean_size": 54.2, "mean_absolute_difference_in_changes_between_members_as_percent_of_their_mean_size": 10.8}, "ωB97M-V against r²SCAN+rVV10": {"on_each_member's_sign": {"agree": 2, "disagree": 0}, "on_each_pair's_order": {"agree": 1, "disagree": 0}, "mean_difference": 0.03, "mean_absolute_difference_as_percent_of_the_mean_size": 3.2, "mean_absolute_difference_in_changes_between_members_as_percent_of_their_mean_size": 2.0}, "RPBE against r²SCAN+rVV10": {"on_each_member's_sign": {"agree": 0, "disagree": 2}, "on_each_pair's_order": {"agree": 1, "disagree": 0}, "mean_difference": -1.44, "mean_absolute_difference_as_percent_of_the_mean_size": 151.1, "mean_absolute_difference_in_changes_between_members_as_percent_of_their_mean_size": 57.8}}}]}